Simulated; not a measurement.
{"film": "amorphous In–Ga–Zn oxide (In:Ga:Zn = 4:1:1)", "defect": "an added H₂ molecule", "series": "H₂ molecules in amorphous In–Ga–Zn oxide (In:Ga:Zn = 4:1:1), from site to site", "method": "Plane-wave PAW DFT in our DFT code, at the one k-point (¼, ¼, ¼) and at the film's own fixed lattice. r²SCAN found the structures, with the middle of a smooth cutoff at 330 eV in the searches and then at 540 eV. HSE06, DD-PBE0 and HISS are single points at those structures, at 510 eV. DD-PBE0 has 1/ε∞ = 0.257 of exact exchange, by the film's calculated ε∞, and HISS is a double range-separated hybrid. An even number of electrons was relaxed without spin, and then tested for a lower magnetic state in r²SCAN, but in the hybrids only at saddles with a narrow gap. \"HSE06, relaxed\" is no single point, but has each structure converged again in HSE06. At each charge DFT relaxed starting structures about the site, and for a full shell that stayed there a learned potential proposed more. The lowest form at the site was taken, which needn't be the lowest in the cell. Where hops were searched, it then settled, step by step, into any lower minimum that it reaches with its electrons kept, either over less than 0.2 eV or, if that minimum is no hop away, by a way no higher than its lowest hop. Values are for the settled form unless they say otherwise. Only intact H₂ was searched, and a split pair may lie lower. Its turning is treated as a harmonic vibration, which is crude in a wide void. A hop moves an O or H by over 1.5 Å to another site, or changes what an H is bonded to. It keeps any trapped electrons at every minimum and saddle on its way, and in r²SCAN has a barrier back of at least 0.15 eV. Its barrier is r²SCAN's highest saddle over the start, with no zero-point energy or correction for images. Where it has several, those within 0.1 eV of that one were tested too, and some lower ones, as where its prefactor is large. Its rate adds the waiting time over any of them that lengthens the wait by a quarter or more in some method. An untested one may still be the slowest. A rate is along that one way, and counts no time in any minimum but the start. A hop's end may fall further. A single hop may be undone, so these aren't the activation energies of diffusion. Climbing-image nudged elastic bands (NEBs) ran towards the likeliest neighbouring minima. A saddle was sought at each hump, and any that converged was relaxed down both sides, until saddles, or NEBs with no hump, joined the two ends, or a few rounds had run. The lowest hops found are given, with each sort of end in turn. Rates are from harmonic transition-state theory with quantum modes and no thermal expansion, times Skodje and Truhlar's tunnelling factor for a parabolic barrier. A prefactor is one saddle's rate divided by exp(−barrier/kT), so it includes the zero-point energy, which the barrier leaves out. Every method's rate has r²SCAN's prefactor, in which any other mode within 15 cm⁻¹ of zero counts as 15. The modes are the whole cell's, at the lower cutoff. Structures and charges are r²SCAN's. In, Ga and Zn count as bonded to O within 2.65, 2.35 and 2.5 Å, and to H within 2.45, 2.2 and 2.25. A bond to O is broken or made if it passes that by 0.15 Å on both sides. Coordinates are in Å from the O, the vacant site, the H or the middle of two H.", "film's_making": "The film is modelled by 7 cubic, periodic and stoichiometric cells of 174 atoms, with no surface and no hydrogen of their own. A learned potential cooled each from a melt, at 10 K/ps from 1,900 to 700 K, at no pressure. 1 more of this film's cells was dropped for beginning to crystallise. r²SCAN relaxed the cells to zero pressure, though a cube keeps a shear stress of about 1 GPa, and aged them: it put a vacancy (neutral, and +2) or a proton at each O, or a hydride beside each metal atom, relaxed, undid that and relaxed again, and kept any form that was over 0.04 eV lower with no O–O or metal–metal bond. A wider search can still find lower ones. A sputtered or ALD film isn't made so, and its structure may differ.", "known_errors": "At 34 sites r²SCAN's search was repeated with twice the effort and another seed. Of their 50 lowest barriers, 37 stayed within 0.05 eV. The rest moved by a median of 24%, and three several-fold, mostly as the defect began in another form. At the full cutoff and with opposite finite differences, 12 hops' r²SCAN prefactors moved by 0.08 of a decade (root mean square; 20%), but the harmonic approximation itself wasn't tested. Converged again in cells eight times as large, in r²SCAN at the lower cutoff, 61 barriers moved by 0.10 eV (root mean square; 12% of their mean), and most where the defect rearranges the film widely. Nine more had saddles whose filled level lay over r²SCAN's conduction edge or within 0.3 eV of it, and at least four of those ionised. Even with their electrons kept at the defect, the nine fell by 25% on average (17% in HSE06 at those structures), and two by over 75%. At the same structures, 31 r²SCAN barriers differed in VASP by 0.05 eV (root mean square; 6%). Against the RPA at the same structures, 36 barriers of defects with H were on average 12% lower in r²SCAN, and 7 to 8% in HSE06 and DD-PBE0, while HISS's scattered by 12%. For 24 of bare vacancies, the root mean square difference was 5% in HSE06 and DD-PBE0, 10% in r²SCAN and 14% in HISS.", "lab_check": "We found no measured barrier or rate that is known to be this defect's, so these values are unchecked. Models of films' anneals and transistors' drift that were built on like calculations have missed their tests against measurements.", "cell": {"atoms": "In48 Ga12 Zn12 O102", "side_Å": 13.24, "film's_density_g/cm³": 6.37}, "site": "cell 7, site 91, an O that was chosen beside its cell's widest void, but its defect then led to a lower form of the cell, in which it needn't be a typical one", "charges": [{"charge": "0", "start": {"hydrogen_is": "H₂", "hydrogen": [{"nearest_O_Å": 2.317, "other_H_Å": 0.747, "Bader_charge_e": 0.0}, {"nearest_O_Å": 2.276, "other_H_Å": 0.747, "Bader_charge_e": -0.01}]}, "search": "33 relaxations at neighbouring places, 26 NEBs and 31 saddles, after pooling with another search in this cell", "hops": [{"hop": "from H₂ to one H on metal and a hydroxyl", "saddles_on_the_way": 2, "H_moves_Å": [2.52, 2.01], "film's_change": {"furthest_move": "Zn by 1.51 Å", "move_over_0.5_Å": "1 Zn and 4 O", "bonds_broken": "1 In–O and 2 Zn–O", "bonds_made": "2 In–O and 3 Zn–O"}, "saddle": {"its_unstable_mode_moves_most": "H", "hydrogen": [{"nearest_O_Å": 1.336, "next_O_Å": 2.99, "between_those_O_Å": 3.94, "nearest_O's_metals": "Zn at 1.95 Å (4 O), Zn at 2.00 Å (4 O), In at 2.13 Å (5 O)", "its_metals": "Zn at 2.22 Å (4 O)", "other_H_Å": 0.915, "Bader_charge_e": 0.36}, {"nearest_O_Å": 2.23, "its_metals": "In at 1.99 Å (5 O)", "other_H_Å": 0.915, "Bader_charge_e": -0.36}], "atoms_within_3.5_Å_of_the_moving_H_xyz": "H 0.00 0.00 0.00; H 0.26 0.82 0.31; O -0.32 -1.04 -0.78; Zn 0.12 0.22 -2.20; In -0.28 2.19 1.65; In -2.28 -1.63 -0.20; Zn 0.72 -2.71 -0.42; O -0.82 0.42 2.84; O -1.15 -2.48 1.41; O -2.23 2.08 0.39; O 1.82 0.22 2.48; O -1.61 1.15 -2.60; O 1.07 1.99 -2.57", "imaginary_wavenumber_cm⁻¹": 589}, "end": {"hydrogen_is": "one H on metal and a hydroxyl", "hydrogen": [{"nearest_O_Å": 0.974, "next_O_Å": 2.57, "between_those_O_Å": 2.71, "nearest_O's_metals": "Zn at 2.02 Å (4 O), Zn at 2.10 Å (4 O), In at 2.26 Å (5 O)", "other_H_Å": 1.929, "Bader_charge_e": 0.59}, {"nearest_O_Å": 2.552, "its_metals": "In at 1.81 Å (4 O)", "other_H_Å": 1.929, "Bader_charge_e": -0.43}]}, "end_over_the_start_eV": {"r²SCAN": -0.12, "HSE06": -0.3, "DD-PBE0": -0.31, "HISS": -0.35, "HSE06, relaxed": -0.3}, "barrier_eV": {"r²SCAN": 0.41, "HSE06": 0.42, "DD-PBE0": 0.43, "HISS": 0.51, "HSE06, relaxed": 0.42}, "barrier's_range_across_methods": {"eV": 0.1, "percent_of_their_mean": 22}, "zero-point_change_eV": -0.03, "other_saddles_that_slow_it": [{"over_r²SCAN's_highest_eV": {"r²SCAN": 0.0, "HSE06": 0.03, "DD-PBE0": 0.02, "HISS": 0.01}, "imaginary_wavenumber_cm⁻¹": 119, "zero-point_change_eV": -0.01, "prefactor_THz": {"100 °C": 1.3, "250 °C": 1.3, "400 °C": 1.2}}], "rates": {"100 °C": {"prefactor_THz": 3.4, "log10_of_the_rate_per_second": {"r²SCAN": 6.4, "HSE06": 6.0, "DD-PBE0": 5.9, "HISS": 5.0, "HSE06, relaxed": 6.0}, "range_in_decades": 1.4, "H's_rate_over_D's": 1.5}, "250 °C": {"prefactor_THz": 1.8, "log10_of_the_rate_per_second": {"r²SCAN": 7.9, "HSE06": 7.6, "DD-PBE0": 7.6, "HISS": 6.9, "HSE06, relaxed": 7.7}, "range_in_decades": 1.0, "H's_rate_over_D's": 1.5}, "400 °C": {"prefactor_THz": 1.2, "log10_of_the_rate_per_second": {"r²SCAN": 8.7, "HSE06": 8.5, "DD-PBE0": 8.5, "HISS": 7.9, "HSE06, relaxed": 8.5}, "range_in_decades": 0.8, "H's_rate_over_D's": 1.5}}, "notes": ["Its rates, and H's over D's (in r²SCAN), count the other saddle given too, while the barrier and the prefactor beside them are those of r²SCAN's highest alone. A height over it is from single points at both saddles, as the search left them, with spin tested only at a narrow gap. Relaxed HSE06 takes HSE06's."]}, {"hop": "from H₂ to one H on metal and a hydroxyl", "saddles_on_the_way": 1, "H_moves_Å": [1.76, 1.28], "film's_change": {"furthest_move": "Zn by 0.71 Å", "move_over_0.5_Å": "1 Zn", "bonds_broken": "1 Zn–O", "bonds_made": "1 Ga–O"}, "saddle": {"its_unstable_mode_moves_most": "H", "hydrogen": [{"nearest_O_Å": 1.353, "next_O_Å": 2.72, "between_those_O_Å": 3.5, "nearest_O's_metals": "In at 2.05 Å (5 O), In at 2.06 Å (5 O)", "its_metals": "Zn at 2.15 Å (3 O)", "other_H_Å": 0.897, "Bader_charge_e": 0.33}, {"nearest_O_Å": 2.249, "its_metals": "Zn at 1.90 Å (3 O)", "other_H_Å": 0.897, "Bader_charge_e": -0.33}], "atoms_within_3.5_Å_of_the_moving_H_xyz": "H 0.00 0.00 0.00; H -0.29 0.78 0.33; O 0.40 -1.21 -0.46; Zn -1.55 -0.05 1.49; O 2.01 1.56 0.96; Zn -1.99 1.23 -1.40; O -2.74 0.54 0.17; In 0.49 -1.26 -2.52; In 1.38 -2.49 0.79; Zn 1.59 0.43 2.47; O -0.33 -0.08 2.96; O 1.72 1.08 -2.19; O -1.05 0.31 -2.86; Ga 2.78 1.45 -0.70", "imaginary_wavenumber_cm⁻¹": 629}, "end": {"hydrogen_is": "one H on metal and a hydroxyl", "hydrogen": [{"nearest_O_Å": 1.002, "next_O_Å": 2.98, "between_those_O_Å": 3.61, "nearest_O's_metals": "In at 2.09 Å (5 O), In at 2.11 Å (6 O)", "other_H_Å": 1.357, "Bader_charge_e": 0.56}, {"nearest_O_Å": 2.356, "its_metals": "Zn at 1.64 Å (3 O)", "other_H_Å": 1.357, "Bader_charge_e": -0.42}]}, "end_over_the_start_eV": {"r²SCAN": 0.32, "HSE06": 0.25, "DD-PBE0": 0.26, "HISS": 0.29, "HSE06, relaxed": 0.26}, "barrier_eV": {"r²SCAN": 0.64, "HSE06": 0.61, "DD-PBE0": 0.62, "HISS": 0.66, "HSE06, relaxed": 0.62}, "barrier's_range_across_methods": {"eV": 0.05, "percent_of_their_mean": 8}, "zero-point_change_eV": -0.02, "rates": {"100 °C": {"prefactor_THz": 24.0, "log10_of_the_rate_per_second": {"r²SCAN": 4.7, "HSE06": 5.1, "DD-PBE0": 5.0, "HISS": 4.4, "HSE06, relaxed": 5.0}, "range_in_decades": 0.7, "H's_rate_over_D's": 2.5}, "250 °C": {"prefactor_THz": 15.0, "log10_of_the_rate_per_second": {"r²SCAN": 7.0, "HSE06": 7.3, "DD-PBE0": 7.2, "HISS": 6.8, "HSE06, relaxed": 7.2}, "range_in_decades": 0.5, "H's_rate_over_D's": 2.2}, "400 °C": {"prefactor_THz": 10.0, "log10_of_the_rate_per_second": {"r²SCAN": 8.2, "HSE06": 8.4, "DD-PBE0": 8.4, "HISS": 8.1, "HSE06, relaxed": 8.4}, "range_in_decades": 0.4, "H's_rate_over_D's": 2.0}}}, {"hop": "from H₂ to one H on metal and a hydroxyl", "saddles_on_the_way": 3, "H_moves_Å": [2.43, 3.63], "film's_change": {"furthest_move": "O by 1.46 Å", "move_over_0.5_Å": "1 O", "bonds_broken": "1 Zn–O", "bonds_made": "1 In–O"}, "saddle": {"its_unstable_mode_moves_most": "H", "hydrogen": [{"nearest_O_Å": 1.004, "next_O_Å": 2.58, "between_those_O_Å": 2.66, "nearest_O's_metals": "Ga at 1.89 Å (5 O), Zn at 2.13 Å (4 O), In at 2.29 Å (6 O)", "other_H_Å": 1.29, "Bader_charge_e": 0.57}, {"nearest_O_Å": 2.151, "its_metals": "Zn at 1.55 Å (2 O)", "other_H_Å": 1.29, "Bader_charge_e": -0.41}], "atoms_within_3.5_Å_of_the_moving_H_xyz": "H 0.00 0.00 0.00; H -0.24 0.62 1.10; Zn -0.86 -1.00 -0.81; O 0.12 0.67 2.04; Zn 1.99 0.06 1.23; O 2.30 1.14 -0.34; O 0.52 -1.88 -1.82; O -2.39 -0.35 -1.64; O 2.12 -1.86 1.38; O -0.53 3.27 -0.05; Ga -1.15 -0.09 3.20; O -2.80 -1.78 0.81; In 1.72 -2.92 -0.49; Zn -1.78 0.89 -2.87", "imaginary_wavenumber_cm⁻¹": 257}, "end": {"hydrogen_is": "one H on metal and a hydroxyl", "hydrogen": [{"nearest_O_Å": 0.975, "next_O_Å": 2.02, "between_those_O_Å": 2.89, "nearest_O's_metals": "Zn at 2.07 Å (4 O), Ga at 2.09 Å (5 O), In at 2.21 Å (6 O)", "other_H_Å": 2.701, "Bader_charge_e": 0.59}, {"nearest_O_Å": 2.369, "its_metals": "Ga at 1.69 Å (5 O), Zn at 1.82 Å (3 O)", "other_H_Å": 2.701, "Bader_charge_e": -0.46}]}, "end_over_the_start_eV": {"r²SCAN": 0.2, "HSE06": 0.13, "DD-PBE0": 0.13, "HISS": 0.18, "HSE06, relaxed": 0.13}, "barrier_eV": {"r²SCAN": 0.83, "HSE06": 0.75, "DD-PBE0": 0.74, "HISS": 0.66, "HSE06, relaxed": 0.75}, "barrier's_range_across_methods": {"eV": 0.17, "percent_of_their_mean": 23}, "zero-point_change_eV": 0.08, "other_saddles_that_slow_it": [{"over_r²SCAN's_highest_eV": {"r²SCAN": -0.02, "HSE06": 0.07, "DD-PBE0": 0.08, "HISS": 0.21}, "imaginary_wavenumber_cm⁻¹": 557, "zero-point_change_eV": -0.02, "prefactor_THz": {"100 °C": 1.9, "400 °C": 0.76}}], "rates": {"100 °C": {"prefactor_THz": 0.31, "log10_of_the_rate_per_second": {"r²SCAN": 0.2, "DD-PBE0": 1.0, "HISS": 0.5, "HSE06, relaxed": 1.0}, "range_in_decades": 0.9, "H's_rate_over_D's": 1.3}, "250 °C": {"prefactor_THz": 0.48, "log10_of_the_rate_per_second": {"r²SCAN": 3.5, "HSE06": 4.0, "DD-PBE0": 4.0, "HISS": 3.6, "HSE06, relaxed": 4.0}, "range_in_decades": 0.5, "H's_rate_over_D's": 1.5}, "400 °C": {"prefactor_THz": 0.54, "log10_of_the_rate_per_second": {"r²SCAN": 5.3, "HSE06": 5.6, "DD-PBE0": 5.6, "HISS": 5.3, "HSE06, relaxed": 5.6}, "range_in_decades": 0.3, "H's_rate_over_D's": 1.6}}, "notes": ["Its rates, and H's over D's (in r²SCAN), count the other saddle given too, while the barrier and the prefactor beside them are those of r²SCAN's highest alone. A height over it is from single points at both saddles, as the search left them, with spin tested only at a narrow gap. Relaxed HSE06 takes HSE06's."]}, {"hop": "H₂ moves to another place", "saddles_on_the_way": 1, "H_moves_Å": [4.28, 4.74], "film's_change": {"furthest_move": "O by 0.33 Å"}, "saddle": {"its_unstable_mode_moves_most": "H", "hydrogen": [{"nearest_O_Å": 1.777, "other_H_Å": 0.758, "Bader_charge_e": 0.04}, {"nearest_O_Å": 1.874, "its_metals": "Zn at 2.21 Å (4 O)", "other_H_Å": 0.758, "Bader_charge_e": -0.08}], "atoms_within_3.5_Å_of_the_moving_H_xyz": "H 0.00 0.00 0.00; H -0.39 -0.53 -0.37; O 0.75 1.54 0.76; Zn 0.30 0.27 2.17; Ga 1.52 1.34 -0.93; O -1.43 -1.94 -0.71; O 0.46 0.97 -2.42; In 0.07 -2.80 0.49; O 0.69 -1.70 2.24; Zn -2.55 -1.13 0.86; O -1.62 -0.40 2.59; O 2.90 0.09 -1.46; In -0.93 -1.64 -2.75; O 1.74 -2.82 -0.89", "imaginary_wavenumber_cm⁻¹": 370}, "end": {"hydrogen_is": "H₂", "hydrogen": [{"nearest_O_Å": 2.411, "other_H_Å": 0.748, "Bader_charge_e": 0.0}, {"nearest_O_Å": 2.269, "other_H_Å": 0.748, "Bader_charge_e": -0.01}]}, "end_over_the_start_eV": {"r²SCAN": 0.03, "HSE06": 0.03, "DD-PBE0": 0.04, "HISS": 0.06, "HSE06, relaxed": 0.04}, "barrier's_range_across_methods": {"eV": 0.16, "percent_of_their_mean": 16}, "zero-point_change_eV": -0.01, "rates": {"100 °C": {"prefactor_THz": 3.8, "log10_of_the_rate_per_second": {"r²SCAN": -0.2, "HSE06": -0.7, "DD-PBE0": -0.8, "HISS": -2.3, "HSE06, relaxed": -0.9}, "range_in_decades": 2.1, "H's_rate_over_D's": 1.4}, "250 °C": {"prefactor_THz": 3.4, "log10_of_the_rate_per_second": {"r²SCAN": 3.4, "HSE06": 3.1, "DD-PBE0": 3.0, "HISS": 1.9, "HSE06, relaxed": 2.9}, "range_in_decades": 1.5, "H's_rate_over_D's": 1.4}, "400 °C": {"prefactor_THz": 3.2, "log10_of_the_rate_per_second": {"r²SCAN": 5.4, "HSE06": 5.2, "DD-PBE0": 5.1, "HISS": 4.2, "HSE06, relaxed": 5.0}, "range_in_decades": 1.2, "H's_rate_over_D's": 1.4}}}]}], "note_on_the_runs": "A run of rough relaxations has up to four, with the time of all and the steps of the longest.", "run_times": ["rough r²SCAN relaxations of a search, in our DFT code, 45 runs (176 atoms): 114 to 1,101 s each on 8 vCPUs (AMD EPYC).", "rough r²SCAN bands, with their saddles and descents, in our DFT code, 106 runs (176 atoms): 153 to 3,625 s each on 8 vCPUs (AMD EPYC, Intel Xeon).", "r²SCAN saddle search and single point, in our DFT code, 4 runs (176 atoms): 293 to 575 s each on 8 vCPUs (AMD EPYC, AMD EPYC 9755, Intel Xeon).", "a rough r²SCAN saddle and its descents, in our DFT code (176 atoms): 737 s on 4 vCPUs (AMD EPYC 9755).", "single points in HSE06, DD-PBE0, HISS, with the search for lower states, in our DFT code, 2 runs (176 atoms): 41 to 45 s each on one H100.", "HSE06 saddle search and single point, in our DFT code (176 atoms): 36 s on one H100.", "r²SCAN relaxation and single point, in our DFT code, 4 runs (176 atoms): 238 to 410 s each on 8 vCPUs (AMD EPYC, AMD EPYC 9755, Intel Xeon).", "HSE06 relaxation and single point, in our DFT code (176 atoms): 33 s on one H100.", "the whole cell's rough r²SCAN force constants, by finite differences, in our DFT code, 4 runs (176 atoms): 21,836 to 51,218 s each on 4 vCPUs (Intel Xeon).", "the whole cell's rough r²SCAN force constants, by finite differences, in our DFT code, 3 runs (176 atoms): 198 to 208 s each on one H100.", "single points in HSE06, DD-PBE0, HISS, with the search for lower states, in our DFT code, 6 runs (176 atoms): 762 to 3,198 s each on 16 vCPUs (AMD EPYC, Intel Xeon).", "HSE06 saddle search and single point, in our DFT code, 3 runs (176 atoms): 1,303 to 3,234 s each on 16 vCPUs (Intel Xeon).", "HSE06 relaxation and single point, in our DFT code, 3 runs (176 atoms): 546 to 743 s each on 16 vCPUs (AMD EPYC, Intel Xeon).", "single points in r²SCAN, HSE06, DD-PBE0, HISS, with the search for lower states, in our DFT code, 4 runs (176 atoms): 43 to 64 s each on one H100."]}